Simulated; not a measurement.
{"material": "Pnma BaSi₂O₅(100) on P4₂/m La₂Pd₂O₅(111)", "family": "junctions of semiconductors and insulators", "design": {"substrate": "La2Pd2O5", "film": "BaSi2O5", "fit": 1}, "method": "One abrupt interface between two stoichiometric slabs in vacuum, at 0 K, with the film strained to the substrate. Indices are on the axes of each space group's standard setting. Each crystal was relaxed beforehand in r²SCAN+rVV10 in VASP. The learned potential PET-MAD ranked its faces and endings, and with D3 chose the arrangement, and but for magnetic metals and some other magnets set the film's thinning and inner displacements and each slab's far face, which DFT holds as they are. r²SCAN+rVV10 in our DFT code (PAW, 480 eV, dipole correction) relaxed up to 6 Å on each side of the interface, and the same atoms of each slab alone, for up to three pairs of endings. The values are those of the pair with the highest work of separation less the cost of its two cuts, which is the potential's less what the bare slabs gain in DFT. Band edges are those of the unstrained bulk crystals in HSE06, plus any spin–orbit shift from r²SCAN in VASP, lined up by the atoms' potentials in each slab's middle, and followed to the interface along any field there.", "check_against_measurements": {"summary": "The valence offsets were compared with published measurements on 103 pairs, whatever face was measured, and the conduction offsets on 40, many of them derived from measured gaps. They were 0.91 and 0.93 eV off (root mean square). Half of the valence offsets were within 0.38 eV, but 19 missed by over 1 eV, and the worst by 3.9 eV. Sorted afterwards, those with a face that is said to be made neutral by a partly filled plane, or with a warning of a field, did no better than predicting no change, and those with a gap of over 6 eV were about 1.2 eV off. The work and the dipole are unchecked. About a fifth of the library was added after this comparison: most of its magnets, ordered alloys and semimetals, every crystal of over 24 atoms, and those with Pr, Nd or a noble gas.", "properties": {"valence offset": {"bar": "missed, with a mean error in a change of 0.92 eV, against a bar of 0.35 and 1.76 for predicting no change", "least_change_taken_as_resolved": "0.95 eV"}, "conduction offset": {"bar": "missed, with a mean error in a change of 0.70 eV, against a bar of 0.35 and 1.42 for predicting no change", "least_change_taken_as_resolved": "0.95 eV"}}}, "warnings": ["Only those faces of BaSi₂O₅ that have small cells were tried, so it may have one of lower energy.", "Nothing tests how far the two crystals would react in time, or whether this interface could be grown. Other faces, endings or oxygen contents can give very different values."], "caution": "Some of these results are doubtful; see the notes after them.", "substrate": {"formula": "La2Pd2O5", "space_group": "P4_2/m", "lattice_lengths_A": [6.678, 6.678, 5.611], "face": "(111)", "cells_in_the_ending": 1, "outer_planes_before_relaxing": "PdO, PdO at 0.5 Å, O at 0.8 Å, La₂O at 1.1 Å (the cut goes through a plane of PdO₂, and leaves it partly filled, with PdO)", "on_the_relaxed_bare_face": "each element's outermost atom lies at a depth of 0.0 Å for O, 0.3 Å for Pd and 1.0 Å for La", "hse06_gap_eV": 2.86, "r2scan_rvv10_gap_without_spin_orbit_coupling_eV": 1.48, "spin_orbit_coupling_included": true, "bare_ionisation_energy_eV": 5.65, "bare_electron_affinity_eV": 2.78}, "film": {"formula": "BaSi2O5", "space_group": "Pnma", "lattice_lengths_A": [13.518, 7.658, 4.581], "face": "(100)", "cells_in_the_ending": 1, "outer_planes_before_relaxing": "Ba, O₂ at 0.6 Å, Si₂O at 1.8 Å, O₂ at 2.4 Å", "on_the_relaxed_bare_face": "each element's outermost atom lies at a depth of 0.0 Å for Ba, 0.3 Å for O and 1.6 Å for Si", "note": "The lattice lengths are the unstrained crystal's, and the bare levels the strained film's.", "hse06_gap_eV": 6.68, "r2scan_rvv10_gap_without_spin_orbit_coupling_eV": 5.45, "spin_orbit_coupling_included": true, "bare_ionisation_energy_eV": 5.92, "bare_electron_affinity_eV": -0.76}, "fit": "2 cells of BaSi₂O₅(100) on 1 of La₂Pd₂O₅(111), with [01-1] along [01-1], in 69.3 Å² and 222 atoms; the film is strained by +3.1% and −4.2% in the plane and +0.4% along its normal", "values": {"valence_offset_eV": -2.34, "conduction_offset_eV": 1.48, "work_of_separation_J_per_m2": 1.14, "shortest_distance_across_A": 2.08, "interface_dipole_eV": -2.07, "alignment": "straddling (type I), with the lower conduction edge in La₂Pd₂O₅ and the higher valence edge in La₂Pd₂O₅"}, "standard_errors": {"work_of_separation_J_per_m2": 0.02, "valence_offset_eV": 0.16, "conduction_offset_eV": 0.16, "interface_dipole_eV": 0.23, "shortest_distance_across_A": 0.06}, "definitions": {"valence_offset_eV": "The film's valence edge less the substrate's.", "conduction_offset_eV": "The film's conduction edge less the substrate's.", "work_of_separation_J_per_m2": "The energy to part the interface into two relaxed slabs, with the film still strained.", "shortest_distance_across_A": "The shortest distance between an atom of the substrate and one of the film.", "interface_dipole_eV": "How far joining raises the film's levels against the substrate's, from where a common vacuum level puts them.", "standard_errors": "Rough allowances for tied endings, a field in a slab, charge in r²SCAN's bands or a semimetal's gap on the k-mesh. They aren't statistical, and leave out the method's own error."}, "search": ["the learned potential PET-MAD, with D3's dispersion, relaxed 96 placings of 3 pairs of endings, and has a work of separation of 1.22 J/m² for this one", "La₂Pd₂O₅ ends, before relaxing and in one cell of its face, in PdO, PdO at 0.5 Å, O at 0.8 Å, La₂O at 1.1 Å (the cut goes through a plane of PdO₂, and leaves it partly filled, with PdO)", "BaSi₂O₅ ends, before relaxing and in one cell of its face, in Ba, O₂ at 0.6 Å, Si₂O at 1.8 Å, O₂ at 2.4 Å"], "other_endings": ["in the same DFT with La₂Pd₂O₅ ending in LaO, LaO at 0.4 Å, PdO at 0.8 Å, PdO at 1.2 Å, which ranks 0.09 J/m² behind: valence offset −2.67 eV, conduction offset +1.15 eV, dipole −1.60 eV and work of separation 1.11 J/m², with a bare ionisation energy of 4.85 eV for La₂Pd₂O₅ and O–Pd nearest across (its joined cell's furthest atom, of O, moved 0.88 Å; less sure, for states deep in a bare slab's gap)", "in the same DFT with La₂Pd₂O₅ ending in PdO, O at 0.4 Å, PdO at 1.3 Å, La₂O at 1.8 Å (the cut goes through a plane of PdO₂, and leaves it partly filled, with PdO), which ranks 0.34 J/m² behind: valence offset −2.35 eV, conduction offset +1.47 eV, dipole −2.42 eV and work of separation 0.84 J/m², with a bare ionisation energy of 5.99 eV for La₂Pd₂O₅ and O–Pd nearest across (its joined cell's furthest atom, of O, moved 0.75 Å)", "another pair of endings ties with the first, in this ranking or in the potential's alone, so its values could have come first"], "bonding": "shortest distance across 2.08 Å (O–Pd, the film's atom first); contacts within 1.17 times their covalent radii and 0.7 Å of both atoms' shortest: O–Pd 2.9 per nm² at 2.08–2.19 Å, Ba–O 4.3 per nm² at 2.49–2.61 Å, O–La 2.9 per nm² at 2.50–2.85 Å", "structure": {"cell_A": [[8.722, 0.0, 0.0], [-3.609, 7.94, 0.0], [0.0, 0.0, 60.48]], "symbols": "O Pd O Pd O La O La O O La O La O Pd O Pd O O Pd O Pd O La O La O O La O La O Pd O Pd O O Pd O Pd O La O La O O La O La O Pd O Pd O O Pd O Pd O La O La O O La O La O Pd O Pd O O Pd O Pd O La O La O O La O La O Pd O Pd O O Pd O Pd O La O La O O La O La O Pd O Pd O O Pd O Pd O La O La O O La O La O Pd O Pd O Ba O O O Si Si O O O O Si Si O O O Ba Ba O O O Si Si O O O O Si Si O O O Ba Ba O O O Si Si O O O O Si Si O O O Ba Ba O O O Si Si O O O O Si Si O O O Ba Ba O O O Si Si O O O O Si Si O O O Ba Ba O O O Si Si O O O O Si Si O O O Ba", "substrate_atoms": 126, "positions_from_the_learned_potential_A": [[2.8, 5.79, 7.77], [4.21, 4.44, 8.02], [5.64, 3.04, 8.16], [0.96, 5.57, 8.42], [8.48, 0.26, 8.42], [-0.77, 2.57, 8.74], [-0.98, 5.25, 8.86], [-1.78, 7.69, 8.99], [1.83, 2.18, 9.18], [0.89, 7.36, 9.52], [4.4, 1.97, 9.8], [3.74, 4.33, 9.99], [3.4, 7.01, 9.76], [6.67, 1.37, 10.25], [1.82, 3.84, 10.37], [5.8, 6.36, 10.66], [-1.4, 4.97, 10.81], [-0.08, 3.44, 10.98], [2.73, 0.41, 11.31], [0.53, 6.92, 11.49], [1.97, 5.47, 11.62], [-2.76, 7.91, 11.96], [4.82, 2.52, 12.06], [4.44, 4.84, 12.38], [4.05, 7.47, 12.42], [7.06, 1.94, 12.47], [-1.81, 4.57, 12.77], [0.91, 1.63, 13.14], [0.76, 4.25, 13.42], [0.15, 6.67, 13.5], [3.36, 1.37, 13.52], [3.01, 3.68, 13.85], [-1.77, 6.22, 13.98], [5.81, 0.73, 14.26], [3.69, 7.25, 14.41], [5.05, 5.76, 14.62], [-0.84, 2.76, 14.89], [0.53, 1.27, 15.1], [-1.6, 7.79, 15.25], [5.98, 2.3, 15.53], [1.2, 4.84, 15.66], [0.85, 7.15, 16.0], [4.06, 1.85, 16.01], [3.45, 4.27, 16.09], [3.3, 6.89, 16.37], [6.02, 3.95, 16.75], [-2.85, 6.57, 17.03], [0.15, 1.05, 17.11], [-0.24, 3.69, 17.13], [-0.6, 6.0, 17.47], [6.95, 0.6, 17.6], [2.2, 3.05, 17.87], [3.69, 1.64, 18.02], [5.05, 0.15, 18.23], [4.27, 5.08, 18.51], [5.64, 3.59, 18.72], [7.12, 2.18, 18.86], [2.37, 4.63, 19.14], [-2.41, 7.17, 19.27], [0.85, 1.53, 19.61], [0.45, 4.18, 19.63], [-0.16, 6.6, 19.71], [3.3, 1.27, 19.98], [2.41, 6.28, 20.37], [5.87, 0.96, 20.64], [5.26, 3.38, 20.73], [4.87, 6.02, 20.74], [8.12, 0.39, 21.08], [3.34, 2.92, 21.21], [-1.41, 5.37, 21.49], [0.08, 3.96, 21.64], [1.44, 2.47, 21.85], [0.66, 7.4, 22.12], [2.03, 5.91, 22.33], [3.51, 4.5, 22.48], [-1.24, 6.95, 22.76], [6.32, 1.55, 22.89], [5.96, 3.86, 23.22], [5.56, 6.5, 23.24], [-0.16, 0.98, 23.32], [-0.31, 3.6, 23.6], [2.41, 0.66, 23.98], [2.26, 3.28, 24.26], [1.65, 5.7, 24.34], [4.87, 0.4, 24.36], [4.51, 2.71, 24.69], [-0.27, 5.25, 24.82], [3.7, 7.7, 25.1], [5.19, 6.29, 25.25], [-2.17, 4.8, 25.46], [0.66, 1.79, 25.73], [2.03, 0.3, 25.94], [-0.1, 6.83, 26.09], [7.49, 1.34, 26.37], [2.71, 3.87, 26.5], [2.35, 6.18, 26.84], [5.56, 0.88, 26.85], [4.96, 3.3, 26.93], [4.82, 5.93, 27.2], [-1.21, 2.96, 27.64], [-1.36, 5.58, 27.89], [1.66, 0.08, 27.92], [1.25, 2.71, 27.96], [0.9, 5.01, 28.26], [4.86, 7.58, 28.41], [3.76, 2.11, 28.73], [5.22, 0.68, 28.86], [2.99, 7.15, 29.05], [5.8, 4.08, 29.47], [7.12, 2.55, 29.63], [-0.1, 1.17, 29.71], [3.91, 3.66, 30.07], [-0.84, 6.17, 30.08], [2.37, 0.54, 30.4], [1.96, 3.18, 30.41], [1.43, 5.62, 30.46], [4.85, 0.32, 30.79], [3.86, 5.32, 31.33], [3.91, 7.82, 31.49], [6.77, 2.23, 31.66], [-1.98, 4.9, 31.68], [-2.68, 7.33, 31.82], [4.87, 1.69, 32.27], [0.3, 4.57, 32.17], [1.61, 3.09, 32.37], [2.9, 1.48, 32.52], [-0.29, 4.42, 52.71], [-0.25, 1.87, 52.35], [6.11, 3.42, 52.35], [-2.52, 7.72, 51.38], [-0.98, 7.35, 51.08], [0.1, 1.01, 51.08], [1.29, 4.23, 50.53], [-1.08, 5.79, 50.52], [0.71, 1.79, 49.78], [3.08, 0.31, 49.78], [-1.73, 5.0, 49.24], [0.83, 3.33, 49.24], [-0.71, 3.76, 48.92], [1.67, 3.45, 47.92], [4.22, 1.84, 47.91], [1.55, 0.53, 47.33], [-0.1, 4.71, 46.18], [-0.22, 1.79, 45.59], [5.95, 3.39, 45.6], [2.16, 1.47, 44.6], [3.18, 0.24, 44.27], [0.63, 1.89, 44.26], [0.74, 3.44, 43.75], [-1.63, 4.96, 43.75], [0.17, 0.99, 42.98], [-1.06, 7.41, 42.97], [-1.18, 5.86, 42.46], [1.37, 4.22, 42.46], [0.36, 5.44, 42.13], [1.59, 3.4, 41.13], [4.14, 1.79, 41.13], [1.7, 0.75, 40.55], [-0.25, 4.5, 39.39], [-0.3, 1.74, 38.81], [6.05, 3.66, 38.89], [-2.35, 7.89, 37.72], [-0.81, 7.62, 37.23], [-0.0, 0.95, 37.49], [1.22, 4.11, 36.98], [-0.94, 6.35, 36.19], [0.39, 1.77, 36.15], [3.22, 0.94, 36.23], [-1.75, 5.12, 35.47], [0.68, 3.29, 35.67], [-0.79, 3.85, 35.36], [1.65, 3.21, 34.43], [4.81, 2.29, 34.32], [1.48, 0.24, 34.18], [5.88, 0.45, 52.71], [2.31, 5.84, 52.35], [-0.06, 7.39, 52.35], [3.65, 3.75, 51.38], [5.19, 3.38, 51.08], [2.66, 4.98, 51.08], [7.46, 0.26, 50.53], [5.08, 1.82, 50.52], [3.27, 5.76, 49.78], [5.63, 4.28, 49.78], [4.44, 1.03, 49.24], [3.38, 7.3, 49.24], [1.84, 7.73, 48.92], [4.22, 7.42, 47.92], [-1.95, 5.81, 47.91], [4.11, 4.5, 47.33], [6.06, 0.74, 46.18], [2.34, 5.76, 45.59], [-0.22, 7.36, 45.6], [4.72, 5.44, 44.6], [5.73, 4.21, 44.27], [3.18, 5.86, 44.26], [3.3, 7.41, 43.75], [4.54, 0.99, 43.75], [2.73, 4.96, 42.98], [5.1, 3.44, 42.97], [4.99, 1.89, 42.46], [7.54, 0.25, 42.46], [6.52, 1.47, 42.13], [4.14, 7.37, 41.13], [-2.02, 5.76, 41.13], [4.26, 4.72, 40.55], [5.91, 0.53, 39.39], [2.37, 5.73, 38.78], [0.03, 7.42, 38.54], [3.69, 3.75, 37.7], [5.3, 3.57, 37.51], [2.57, 4.92, 37.45], [7.48, 0.02, 36.98], [5.49, 2.08, 36.87], [3.0, 5.73, 36.09], [5.72, 4.71, 36.42], [4.7, 1.37, 35.62], [3.24, 7.29, 35.63], [1.75, 7.85, 35.42], [4.04, 7.35, 34.26], [-2.3, 5.52, 34.04], [3.84, 4.59, 33.85]], "relaxed_positions_A": [[2.8, 5.79, 7.77], [4.21, 4.44, 8.02], [5.64, 3.04, 8.16], [0.96, 5.57, 8.42], [8.48, 0.26, 8.42], [-0.77, 2.57, 8.74], [-0.98, 5.25, 8.86], [-1.78, 7.69, 8.99], [1.83, 2.18, 9.18], [0.89, 7.36, 9.52], [4.4, 1.97, 9.8], [3.74, 4.33, 9.99], [3.4, 7.01, 9.76], [6.67, 1.37, 10.25], [1.82, 3.84, 10.37], [5.8, 6.36, 10.66], [-1.4, 4.97, 10.81], [-0.08, 3.44, 10.98], [2.73, 0.41, 11.31], [0.53, 6.92, 11.49], [1.97, 5.47, 11.62], [-2.76, 7.91, 11.96], [4.82, 2.52, 12.06], [4.44, 4.84, 12.38], [4.05, 7.47, 12.42], [7.06, 1.94, 12.47], [-1.81, 4.57, 12.77], [0.91, 1.63, 13.14], [0.76, 4.25, 13.42], [0.15, 6.67, 13.5], [3.36, 1.37, 13.52], [3.01, 3.68, 13.85], [-1.77, 6.22, 13.98], [5.81, 0.73, 14.26], [3.69, 7.25, 14.41], [5.05, 5.76, 14.62], [-0.84, 2.76, 14.89], [0.53, 1.27, 15.1], [-1.6, 7.79, 15.25], [5.98, 2.3, 15.53], [1.2, 4.84, 15.66], [0.85, 7.15, 16.0], [4.06, 1.85, 16.01], [3.45, 4.27, 16.09], [3.3, 6.89, 16.37], [6.02, 3.95, 16.75], [-2.85, 6.57, 17.03], [0.15, 1.05, 17.11], [-0.24, 3.69, 17.13], [-0.6, 6.0, 17.47], [6.95, 0.6, 17.6], [2.2, 3.05, 17.87], [3.69, 1.64, 18.02], [5.05, 0.15, 18.23], [4.27, 5.08, 18.51], [5.64, 3.59, 18.72], [7.12, 2.18, 18.86], [2.37, 4.63, 19.14], [-2.41, 7.17, 19.27], [0.85, 1.53, 19.61], [0.45, 4.18, 19.63], [-0.16, 6.6, 19.71], [3.3, 1.27, 19.98], [2.41, 6.28, 20.37], [5.87, 0.96, 20.64], [5.26, 3.38, 20.73], [4.87, 6.02, 20.74], [8.12, 0.39, 21.08], [3.34, 2.92, 21.21], [-1.41, 5.37, 21.49], [0.08, 3.96, 21.64], [1.44, 2.47, 21.85], [0.66, 7.4, 22.12], [2.03, 5.91, 22.33], [3.51, 4.5, 22.48], [-1.24, 6.95, 22.76], [6.32, 1.55, 22.89], [5.96, 3.86, 23.22], [5.56, 6.5, 23.24], [-0.16, 0.98, 23.32], [-0.31, 3.6, 23.6], [2.41, 0.66, 23.98], [2.26, 3.28, 24.26], [1.65, 5.7, 24.34], [4.87, 0.4, 24.36], [4.51, 2.71, 24.69], [-0.27, 5.25, 24.82], [3.7, 7.7, 25.1], [5.19, 6.29, 25.25], [-2.17, 4.8, 25.46], [0.66, 1.79, 25.73], [2.03, 0.3, 25.94], [-0.1, 6.83, 26.09], [7.49, 1.34, 26.37], [2.71, 3.87, 26.5], [2.35, 6.18, 26.84], [5.56, 0.88, 26.85], [4.96, 3.3, 26.93], [4.81, 5.92, 27.21], [-1.22, 2.97, 27.64], [-1.36, 5.58, 27.88], [1.66, 0.08, 27.93], [1.25, 2.72, 27.96], [0.9, 5.02, 28.27], [4.86, 7.57, 28.42], [3.76, 2.11, 28.75], [5.22, 0.68, 28.86], [2.98, 7.13, 29.07], [5.8, 4.1, 29.47], [7.11, 2.57, 29.63], [-0.11, 1.18, 29.71], [3.9, 3.67, 30.08], [-0.86, 6.18, 30.08], [2.36, 0.55, 30.4], [1.94, 3.19, 30.41], [1.41, 5.63, 30.46], [4.85, 0.3, 30.81], [3.84, 5.33, 31.35], [3.89, 7.86, 31.47], [6.76, 2.28, 31.67], [-2.01, 4.93, 31.68], [-2.7, 7.35, 31.84], [4.84, 1.75, 32.25], [0.27, 4.6, 32.19], [1.59, 3.11, 32.38], [2.87, 1.5, 32.52], [-0.32, 4.45, 52.7], [-0.28, 1.9, 52.34], [6.08, 3.45, 52.33], [-2.55, 7.75, 51.37], [-1.01, 7.38, 51.06], [0.07, 1.04, 51.07], [1.26, 4.26, 50.51], [-1.11, 5.82, 50.51], [0.68, 1.82, 49.76], [3.05, 0.34, 49.77], [-1.76, 5.03, 49.23], [0.8, 3.36, 49.23], [-0.74, 3.79, 48.91], [1.64, 3.48, 47.9], [4.19, 1.87, 47.9], [1.52, 0.56, 47.32], [-0.13, 4.74, 46.16], [-0.25, 1.82, 45.58], [5.92, 3.42, 45.58], [2.13, 1.5, 44.58], [3.14, 0.27, 44.25], [0.6, 1.92, 44.25], [0.71, 3.47, 43.73], [-1.66, 4.99, 43.74], [0.14, 1.02, 42.96], [-1.09, 7.44, 42.96], [-1.21, 5.89, 42.45], [1.34, 4.24, 42.44], [0.33, 5.47, 42.11], [1.56, 3.43, 41.11], [4.11, 1.82, 41.12], [1.67, 0.78, 40.53], [-0.28, 4.53, 39.38], [-0.31, 1.77, 38.82], [6.02, 3.64, 38.94], [-2.39, 7.88, 37.75], [-0.84, 7.64, 37.26], [-0.02, 0.96, 37.5], [1.21, 4.12, 37.02], [-0.94, 6.36, 36.22], [0.4, 1.78, 36.17], [3.19, 0.97, 36.28], [-1.76, 5.13, 35.5], [0.67, 3.31, 35.7], [-0.81, 3.85, 35.41], [1.64, 3.25, 34.45], [4.76, 2.32, 34.36], [1.48, 0.25, 34.17], [5.85, 0.48, 52.7], [2.28, 5.87, 52.34], [-0.09, 7.42, 52.33], [3.62, 3.78, 51.37], [5.16, 3.4, 51.06], [2.62, 5.01, 51.07], [7.43, 0.29, 50.51], [5.05, 1.85, 50.51], [3.24, 5.79, 49.76], [5.6, 4.31, 49.77], [4.41, 1.06, 49.23], [3.35, 7.33, 49.23], [1.81, 7.76, 48.91], [4.19, 7.45, 47.9], [-1.98, 5.84, 47.9], [4.08, 4.53, 47.32], [6.03, 0.77, 46.16], [2.31, 5.79, 45.58], [-0.25, 7.39, 45.58], [4.69, 5.47, 44.58], [5.7, 4.24, 44.25], [3.15, 5.89, 44.25], [3.27, 7.44, 43.73], [4.51, 1.02, 43.74], [2.7, 4.99, 42.96], [5.07, 3.47, 42.96], [4.96, 1.92, 42.45], [7.51, 0.27, 42.44], [6.49, 1.5, 42.11], [4.11, 7.4, 41.11], [-2.05, 5.79, 41.12], [4.23, 4.75, 40.53], [5.88, 0.56, 39.38], [2.34, 5.76, 38.8], [-0.02, 7.44, 38.59], [3.68, 3.79, 37.73], [5.29, 3.58, 37.54], [2.56, 4.94, 37.47], [7.44, 0.04, 37.01], [5.46, 2.1, 36.9], [2.99, 5.75, 36.11], [5.73, 4.74, 36.49], [4.67, 1.39, 35.65], [3.21, 7.31, 35.65], [1.71, 7.87, 35.46], [4.01, 7.39, 34.28], [-2.32, 5.53, 34.08], [3.83, 4.62, 33.86]], "largest_force_eV_per_A": 0.076}, "notes_on_the_results": {"warnings": ["Alone, the slab of La₂Pd₂O₅ has states deep in its gap, as a face that isn't fully reconstructed does. Its bare levels, the dipole and the work may therefore be far from a real surface's, and so may the line-up where the crystals hardly bond."]}, "run_times": ["structure search with the learned potential PET-MAD and D3 (222 atoms): 917 s on 16 vCPUs (AMD EPYC).", "r²SCAN+rVV10 potentials and edges of a bulk crystal in our DFT code, 2 runs (18 to 32 atoms): 8 to 9 s each on 16 vCPUs (AMD EPYC).", "HSE06 band edges of a bulk crystal in our DFT code (18 atoms): 20 s on 16 vCPUs (Intel Xeon).", "HSE06 band edges of a bulk crystal in our DFT code (32 atoms): 20 s on 60 vCPUs (Intel Xeon).", "r²SCAN+rVV10 relaxation of a slab in our DFT code, 7 runs (96 to 222 atoms): 74 to 1,278 s each on 16 vCPUs (AMD EPYC, Intel Xeon).", "r²SCAN+rVV10 single point of a slab in our DFT code, 3 runs (222 atoms): 370 to 466 s each on 60 vCPUs (Intel Xeon).", "r²SCAN+rVV10 single point of a slab in our DFT code, 4 runs (96 to 126 atoms): 50 to 265 s each on 16 vCPUs (AMD EPYC, Intel Xeon)."]}